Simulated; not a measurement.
{"formula": "Sc2NiSn", "space_group": "P2_1/m", "property": "orbital make-up of the electronic states", "method": {"name": "r²SCAN, with Löwdin's projections of the states", "program": "our DFT code", "known_error": "In our tests on 61 crystals, our DFT code and VASP agreed within 0.05 eV on a centre and 1 point on a share nine times in ten, but another choice of orbitals often changes a share by 10 to 60% of itself, and typically moves a centre by 0.1 eV, or by 0.3 for an early metal's d and 0.7 for a metal's p."}, "notes": ["Our DFT code projects the states on free atoms' orbitals, made orthogonal by Löwdin's method, and our own script averages over energy, so counts and shares are approximate.", "A shell's centre is the mean energy of the middle 80% of its filled states, over all its element's atoms, and its marks are the means around their 10% and 90% points. Its count includes its share of the bonds, so a formally empty shell has one too.", "Energies are from the Fermi level, and states are counted down to −12 eV, or −17 for Sc 3d, Sn 5s and Sn 5p. A shell may have gaps between its marks, so its centre is a mean and needn't be a level. Weight in a distant band can pull a mark far out, and the centre too.", "Densities of states are of both spins, and are converged to about 5%, except beside narrow peaks and in dips. Those at the Fermi level are averaged over about 0.1 eV, so beside a steep edge they take in its tail.", "The rest of the states lies in shells that aren't named, such as most elements' outer s, or in no orbital, as between the atoms. Most metals' empty p shells aren't projected on, so their neighbours' counts and shares take in part of that weight.", "The d shell of Sc is wide enough to take in part of the neighbours' states, so its weight in the filled states and at the Fermi level can be too high.", "These states are calculated without spin–orbit coupling, which would split Sn 5p."], "structure": {"cell": {"a": 5.678, "b": 4.315, "c": 6.958, "beta": 113.27}, "sites": [["Sc", "2e", 0.1554, 0.25, 0.4316], ["Sc", "2e", 0.256, 0.25, 0.9203], ["Ni", "2e", 0.6387, 0.25, 0.3166], ["Sn", "2e", 0.6798, 0.25, 0.7643]], "relaxed_in": "r²SCAN", "starting_structure": "a guess, made by putting other elements into a known structure and scaling its cell"}, "values": {"filled_shells": {"Sc 3d": {"electrons_per_atom": 1.9, "centre_eV": -1.89, "lower_mark_eV": -4.6, "upper_mark_eV": -0.5}, "Ni 3d": {"electrons_per_atom": 8.9, "centre_eV": -2.1, "lower_mark_eV": -2.8, "upper_mark_eV": -1.3}, "Sn 5s": {"electrons_per_atom": 1.4, "centre_eV": -7.98, "lower_mark_eV": -9.1, "upper_mark_eV": -4.4}, "Sn 5p": {"electrons_per_atom": 3.4, "centre_eV": -2.75, "lower_mark_eV": -4.7, "upper_mark_eV": -0.8}}, "states_at_the_fermi_level_per_eV_per_atom": 0.35, "mean_states_per_eV_per_atom_in_ranges_from_the_fermi_level": {"−1.5 to 0 eV": 0.73, "−0.3 to 0 eV": 0.31, "0 to 0.3 eV": 0.71, "0 to 1.5 eV": 0.92}, "shares_at_the_fermi_level_percent": {"Sc 3d": 61, "Ni 3d": 16, "Sn 5p": 10, "Sn 5s": 1, "the rest": 12}, "states_at_the_fermi_level_per_eV_per_atom_of_its_element": {"Sc 3d": 0.43, "Ni 3d": 0.23, "Sn 5s": 0.009, "Sn 5p": 0.13}}, "ground_state": {"method": "r²SCAN", "program": "our DFT code", "energy_above_hull_meV_per_atom": 66, "magnetic_order": "none"}, "notes_on_the_results": {"notes": ["Within 1.5 eV of the Fermi level the density of states, per eV and atom and averaged over about 0.1 eV, is highest (1.34) at −1.25 eV. It stays above half of that from −2.98 to −0.68 eV, which reaches beyond those 1.5 eV. Within 1.5 eV of the Fermi level it is lowest (0.29) at −0.20 eV."]}, "run_times": {"this_property": ["Our DFT code, r²SCAN single point with density of states (8 atoms, 336 k-points, 2,145-point k-mesh for the density of states): 32 s on 16 vCPUs (AMD EPYC)."]}}